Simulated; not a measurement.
{"series": "added H, on bare NiSi(010), in the setting Pnma, whose b is the shortest axis", "what_changes": "the coverage", "about": "These values are gathered from the members' own records, and the series may have further members that aren't given here. A pair of members is compared in the methods that have both. The methods disagree on it if two put it in opposite orders, each by more than any stated margin, and it's otherwise too close to tell if one is within that margin. Signs are counted likewise. A percentage is null where the mean size is within the margin. Agreement between methods doesn't show that they're right.", "quantities": [{"quantity": "the mean energy of 1/2 H₂(g) → H(surface), in eV", "methods_and_checks": ["r²SCAN+rVV10, on the lowest structures that a search on learned potentials and DFT's relaxations found. A mean or a change counts from the starting surface. RPBE and rev-vdW-DF2 are single points on the r²SCAN+rVV10 structures and lattice, and of those only rev-vdW-DF2 has dispersion. The cell keeps the untreated lattice, so a modified layer can be strained. Energies have no zero-point, thermal or spin–orbit terms, and none is a barrier. These values haven't been checked against measurements. "], "members": [{"member": "0.9 per nm², or 1/4 for each (1×1) cell of the unreconstructed face", "note": "The added atoms lie on the surface, and break none of its back bonds. Its own record lists a doubt.", "r²SCAN+rVV10": -0.67, "RPBE": -0.45, "rev-vdW-DF2": -0.53}, {"member": "3.5 per nm², or 1 for each (1×1) cell of the unreconstructed face", "note": "The added atoms lie on the surface, and break none of its back bonds. Its own record lists a doubt.", "r²SCAN+rVV10": -0.64, "RPBE": -0.44, "rev-vdW-DF2": -0.51}, {"member": "7.1 per nm², or 2 for each (1×1) cell of the unreconstructed face", "note": "Back bonds broken in the cell: 4. Added atoms that lie beneath a neighbour: 0. Its own record lists a doubt.", "r²SCAN+rVV10": -0.55, "RPBE": -0.27, "rev-vdW-DF2": -0.41}, {"member": "10.6 per nm², or 3 for each (1×1) cell of the unreconstructed face", "note": "Back bonds broken in the cell: 4. Added atoms that lie beneath a neighbour: 0. Its own record lists a doubt.", "r²SCAN+rVV10": -0.46, "RPBE": -0.19, "rev-vdW-DF2": -0.34}, {"member": "14.2 per nm², or 4 for each (1×1) cell of the unreconstructed face", "note": "Back bonds broken in the cell: 4. Added atoms that lie beneath a neighbour: 0. Its own record lists a doubt.", "r²SCAN+rVV10": -0.37, "RPBE": -0.12, "rev-vdW-DF2": -0.27}, {"member": "21.3 per nm², or 6 for each (1×1) cell of the unreconstructed face", "note": "Back bonds broken in the cell: 8. Added atoms that lie beneath a neighbour: 0. Atoms other than H, N, O, S and halogens that lie over 1.2 Å from the starting places that they best match: 2 Si (up to 3.0 Å; 2 lifted by over 1.5 Å, and at most 2.0). These changes count from a shifted, turned or mirrored copy of the starting surface, which is nearer to this structure. Its own record lists a doubt.", "r²SCAN+rVV10": -0.24, "RPBE": -0.03, "rev-vdW-DF2": -0.16}, {"member": "28.3 per nm², or 8 for each (1×1) cell of the unreconstructed face", "note": "Back bonds broken in the cell: 14. Added atoms that lie beneath a neighbour: 0. Atoms other than H, N, O, S and halogens that lie over 1.2 Å from the starting places that they best match: 4 Si (up to 2.9 Å; 4 lifted by over 1.5 Å, and at most 2.0). Its own record lists a doubt.", "r²SCAN+rVV10": -0.15, "RPBE": 0.04, "rev-vdW-DF2": -0.08}], "agreement": {"margin": 0.03, "all methods": {"on_each_member's_sign": {"agree": 5, "disagree": 1, "too_close_to_tell": 1}, "on_each_pair's_order": {"agree": 20, "disagree": 0, "too_close_to_tell": 1}}, "RPBE against r²SCAN+rVV10": {"on_each_member's_sign": {"agree": 5, "disagree": 1, "too_close_to_tell": 1}, "on_each_pair's_order": {"agree": 20, "disagree": 0, "too_close_to_tell": 1}, "mean_difference": 0.231, "mean_absolute_difference_as_percent_of_the_mean_size": 52.6, "mean_absolute_difference_in_changes_between_members_as_percent_of_their_mean_size": 17.7}, "rev-vdW-DF2 against r²SCAN+rVV10": {"on_each_member's_sign": {"agree": 7, "disagree": 0}, "on_each_pair's_order": {"agree": 20, "disagree": 0, "too_close_to_tell": 1}, "mean_difference": 0.111, "mean_absolute_difference_as_percent_of_the_mean_size": 25.3, "mean_absolute_difference_in_changes_between_members_as_percent_of_their_mean_size": 14.2}}}, {"quantity": "the change of the work function, in eV", "methods_and_checks": [{"for": ["0.9 per nm², or 1/4 for each (1×1) cell of the unreconstructed face", "3.5 per nm², or 1 for each (1×1) cell of the unreconstructed face"], "about": "r²SCAN+rVV10, on the lowest structures that a search on learned potentials and DFT's relaxations found. A mean or a change counts from the starting surface. RPBE and rev-vdW-DF2 are single points on the r²SCAN+rVV10 structures and lattice, and of those only rev-vdW-DF2 has dispersion. The cell keeps the untreated lattice, so a modified layer can be strained. Energies have no zero-point, thermal or spin–orbit terms, and none is a barrier. These values haven't been checked against measurements. "}, {"for": ["7.1 per nm², or 2 for each (1×1) cell of the unreconstructed face", "10.6 per nm², or 3 for each (1×1) cell of the unreconstructed face", "14.2 per nm², or 4 for each (1×1) cell of the unreconstructed face", "21.3 per nm², or 6 for each (1×1) cell of the unreconstructed face", "28.3 per nm², or 8 for each (1×1) cell of the unreconstructed face"], "about": "r²SCAN+rVV10, on the lowest structures that a search on learned potentials and DFT's relaxations found. A mean or a change counts from the starting surface. RPBE and rev-vdW-DF2 are single points on the r²SCAN+rVV10 structures and lattice, and of those only rev-vdW-DF2 has dispersion. The cell keeps the untreated lattice, so a modified layer can be strained. Energies have no zero-point, thermal or spin–orbit terms, and none is a barrier. These values haven't been checked against measurements. A rebuilt layer's shift of levels depends on the structure that its search ended in, which all the methods share. In 76 such layers a second search moved it by a mean 22% (0.24 eV) in r²SCAN+rVV10, and by up to 2 eV, with a change of sign. It moved 78 plain overlayers' shifts by a mean 4%, and seven of those by 0.05 to 0.5 eV."}], "members": [{"member": "0.9 per nm², or 1/4 for each (1×1) cell of the unreconstructed face", "note": "Its own record lists a doubt.", "r²SCAN+rVV10": 0.01, "RPBE": 0.02, "rev-vdW-DF2": 0.02}, {"member": "3.5 per nm², or 1 for each (1×1) cell of the unreconstructed face", "note": "Its own record lists a doubt.", "r²SCAN+rVV10": 0.12, "RPBE": 0.14, "rev-vdW-DF2": 0.13}, {"member": "7.1 per nm², or 2 for each (1×1) cell of the unreconstructed face", "note": "Its own record lists a doubt.", "r²SCAN+rVV10": 0.16, "RPBE": 0.19, "rev-vdW-DF2": 0.17}, {"member": "10.6 per nm², or 3 for each (1×1) cell of the unreconstructed face", "note": "Its own record lists a doubt.", "r²SCAN+rVV10": 0.04, "RPBE": 0.09, "rev-vdW-DF2": 0.06}, {"member": "14.2 per nm², or 4 for each (1×1) cell of the unreconstructed face", "note": "Its own record lists a doubt.", "r²SCAN+rVV10": 0.08, "RPBE": 0.12, "rev-vdW-DF2": 0.09}, {"member": "21.3 per nm², or 6 for each (1×1) cell of the unreconstructed face", "note": "Its own record lists a doubt.", "r²SCAN+rVV10": -0.12, "RPBE": -0.05, "rev-vdW-DF2": -0.11}, {"member": "28.3 per nm², or 8 for each (1×1) cell of the unreconstructed face", "note": "Its own record lists a doubt.", "r²SCAN+rVV10": -0.22, "RPBE": -0.13, "rev-vdW-DF2": -0.21}], "agreement": {"margin": 0.03, "all methods": {"on_each_member's_sign": {"agree": 6, "disagree": 0, "too_close_to_tell": 1}, "on_each_pair's_order": {"agree": 18, "disagree": 0, "too_close_to_tell": 3}}, "RPBE against r²SCAN+rVV10": {"on_each_member's_sign": {"agree": 6, "disagree": 0, "too_close_to_tell": 1}, "on_each_pair's_order": {"agree": 18, "disagree": 0, "too_close_to_tell": 3}, "mean_difference": 0.0443, "mean_absolute_difference_as_percent_of_the_mean_size": 41.3, "mean_absolute_difference_in_changes_between_members_as_percent_of_their_mean_size": 21.3}, "rev-vdW-DF2 against r²SCAN+rVV10": {"on_each_member's_sign": {"agree": 6, "disagree": 0, "too_close_to_tell": 1}, "on_each_pair's_order": {"agree": 19, "disagree": 0, "too_close_to_tell": 2}, "mean_difference": 0.0114, "mean_absolute_difference_as_percent_of_the_mean_size": 10.7, "mean_absolute_difference_in_changes_between_members_as_percent_of_their_mean_size": 1.8}}}, {"quantity": "the energy to take off SiH₄(g), in eV", "methods_and_checks": ["r²SCAN+rVV10. Each value is one local removal from the lowest structure that a search found, with ligands from within 5 Å. What stays behind was only relaxed, so a value is an upper bound, and can jump by several eV between members with the atom that was within reach and how well its hole heals. All the methods share those structures, so their agreement doesn't make such a jump a trend in etching. None has been checked against a measurement. RPBE and rev-vdW-DF2 are single points on the r²SCAN+rVV10 structures and lattice, and of those only rev-vdW-DF2 has dispersion. The cell keeps the untreated lattice, so a modified layer can be strained. Energies have no zero-point, thermal or spin–orbit terms, and none is a barrier."], "members": [{"member": "3.5 per nm², or 1 for each (1×1) cell of the unreconstructed face", "note": "Bonds cut: 3 Si–H, 4 Ni–Si and 1 Si–Si. It had 1 of its 4 ligands, and took 3 from other atoms. With the rest in its lowest known form it would be 3.77 eV in r²SCAN+rVV10. Its own record lists a doubt.", "r²SCAN+rVV10": 3.88, "RPBE": 2.75, "rev-vdW-DF2": 3.43}, {"member": "10.6 per nm², or 3 for each (1×1) cell of the unreconstructed face", "note": "Bonds cut: 4 Ni–Si, 2 Si–H and 2 Ni–H. It had 1 of its 4 ligands, and took 3 from other atoms. Its own record lists a doubt.", "r²SCAN+rVV10": 3.59, "RPBE": 2.08, "rev-vdW-DF2": 3.02}, {"member": "14.2 per nm², or 4 for each (1×1) cell of the unreconstructed face", "note": "Bonds cut: 4 Ni–H, 4 Ni–Si and 1 Si–H. It had 1 of its 4 ligands, and took 3 from other atoms. Its own record lists a doubt.", "r²SCAN+rVV10": 3.02, "RPBE": 1.51, "rev-vdW-DF2": 2.51}, {"member": "21.3 per nm², or 6 for each (1×1) cell of the unreconstructed face", "note": "Bonds cut: 2 Ni–Si and 2 Ni–H. It had 4 of its 4 ligands already. Its own record lists a doubt.", "r²SCAN+rVV10": 1.4, "RPBE": 0.4, "rev-vdW-DF2": 1.15}, {"member": "28.3 per nm², or 8 for each (1×1) cell of the unreconstructed face", "note": "Bonds cut: 2 Ni–H and 2 Ni–Si. It had 4 of its 4 ligands already. Its own record lists a doubt.", "r²SCAN+rVV10": 1.16, "RPBE": 0.26, "rev-vdW-DF2": 0.98}], "agreement": {"margin": 0.03, "all methods": {"on_each_member's_sign": {"agree": 5, "disagree": 0}, "on_each_pair's_order": {"agree": 10, "disagree": 0}}, "RPBE against r²SCAN+rVV10": {"on_each_member's_sign": {"agree": 5, "disagree": 0}, "on_each_pair's_order": {"agree": 10, "disagree": 0}, "mean_difference": -1.21, "mean_absolute_difference_as_percent_of_the_mean_size": 46.4, "mean_absolute_difference_in_changes_between_members_as_percent_of_their_mean_size": 22.7}, "rev-vdW-DF2 against r²SCAN+rVV10": {"on_each_member's_sign": {"agree": 5, "disagree": 0}, "on_each_pair's_order": {"agree": 10, "disagree": 0}, "mean_difference": -0.392, "mean_absolute_difference_as_percent_of_the_mean_size": 15.0, "mean_absolute_difference_in_changes_between_members_as_percent_of_their_mean_size": 13.6}}}, {"quantity": "the energy to take off Ni(g), in eV", "methods_and_checks": ["r²SCAN+rVV10. Each value is one local removal from the lowest structure that a search found, with ligands from within 5 Å. What stays behind was only relaxed, so a value is an upper bound, and can jump by several eV between members with the atom that was within reach and how well its hole heals. All the methods share those structures, so their agreement doesn't make such a jump a trend in etching. None has been checked against a measurement. RPBE and rev-vdW-DF2 are single points on the r²SCAN+rVV10 structures and lattice, and of those only rev-vdW-DF2 has dispersion. The cell keeps the untreated lattice, so a modified layer can be strained. Energies have no zero-point, thermal or spin–orbit terms, and none is a barrier."], "members": [{"member": "10.6 per nm², or 3 for each (1×1) cell of the unreconstructed face", "note": "Bonds cut: 4 Ni–Si and 1 Ni–H. Its own record lists a doubt.", "r²SCAN+rVV10": 5.7, "RPBE": 4.91, "rev-vdW-DF2": 5.69}, {"member": "14.2 per nm², or 4 for each (1×1) cell of the unreconstructed face", "note": "Bonds cut: 4 Ni–Si and 2 Ni–H. Its own record lists a doubt.", "r²SCAN+rVV10": 5.93, "RPBE": 5.17, "rev-vdW-DF2": 5.96}, {"member": "21.3 per nm², or 6 for each (1×1) cell of the unreconstructed face", "note": "Bonds cut: 4 Ni–Si and 3 Ni–H. Its own record lists a doubt.", "r²SCAN+rVV10": 5.83, "RPBE": 5.08, "rev-vdW-DF2": 5.86}, {"member": "28.3 per nm², or 8 for each (1×1) cell of the unreconstructed face", "note": "Bonds cut: 4 Ni–Si and 3 Ni–H. Its own record lists a doubt.", "r²SCAN+rVV10": 5.56, "RPBE": 4.77, "rev-vdW-DF2": 5.53}], "agreement": {"margin": 0.03, "all methods": {"on_each_member's_sign": {"agree": 4, "disagree": 0}, "on_each_pair's_order": {"agree": 6, "disagree": 0}}, "RPBE against r²SCAN+rVV10": {"on_each_member's_sign": {"agree": 4, "disagree": 0}, "on_each_pair's_order": {"agree": 6, "disagree": 0}, "mean_difference": -0.772, "mean_absolute_difference_as_percent_of_the_mean_size": 13.4, "mean_absolute_difference_in_changes_between_members_as_percent_of_their_mean_size": 12.1}, "rev-vdW-DF2 against r²SCAN+rVV10": {"on_each_member's_sign": {"agree": 4, "disagree": 0}, "on_each_pair's_order": {"agree": 6, "disagree": 0}, "mean_difference": 0.005, "mean_absolute_difference_as_percent_of_the_mean_size": 0.4, "mean_absolute_difference_in_changes_between_members_as_percent_of_their_mean_size": 17.7}}}]}